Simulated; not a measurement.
{"title": "Ordered monolayers of R–NH₂ (R = octyl) on bare Al(111)", "method": "Plane-wave PAW DFT in VASP 6.6.1, at 0 K with no vibrations. rev-vdW-DF2 relaxed the structures, and r²SCAN+rVV10, optB88-vdW and BEEF-vdW are single points on those. The three vdW-DFs use VASP's recommended PAW datasets at 500 eV, and r²SCAN+rVV10 harder ones at 600 eV. The single points have real-space projectors, a dipole correction and on a metal a finer mesh of k-points than the relaxations. Smearing is Gaussian, of 0.15 eV on a metal and otherwise 0.03, and energies are extrapolated to none. At each density, rigid molecules with extended chains were packed from random starts, the learned potential PET-MAD-S with D3 relaxed and varied the best of those, and DFT relaxed the lowest few. The free molecule is the lowest of up to four conformers, with its chain extended.", "known_errors": "This kind of calculation missed our marks against measured monolayers, each of which was compared at its measured density, or else at the one with the lowest energy per molecule. For 33 layers the change of work function was off by 0.5 to 0.6 eV (69 to 87%, by the functional), mostly too negative, which is about as poor as guessing one value. Only 8 of those were measured from a clean face, and there rev-vdW-DF2 was off by 0.4 eV (56%). The tilts of 22 were off by 23° (109%), mostly too large. The thicknesses of 13 were off by 18%, and the densities of 18 by 19%, both mostly too small. The energies are unchecked. A second, harder search of 55 random layers found a packing over 0.1 eV lower for 3 of them, by up to 0.3 eV (16%). It moved their changes of work function, which depend strongly on the packing, by about 0.14 eV (12%) on average, and by up to 1.6 eV. Finer k-points moved 16 layers' energies by at most 0.02 eV (0.3% on average). The layer is a perfect crystal with at most three molecules in its cell, on a flat face. So small a cell can space the heads unevenly, which overstates a layer's crowding. A real layer has disordered chains, domains and pinholes, and may rebuild the face, as thiolates do on Cu, Ag and Au by binding adatoms. The search started from the stated form of the head, with acidic protons free to move, so another form may be lower. No barrier to forming the layer, or to its falling apart, was calculated. The energies leave out the entropy that a gas loses on binding, and any solvent, so they don't by themselves say which density forms. ", "face": {"name": "bare Al(111)", "made": "The slab was cut from the bulk crystal, with 4 atomic layers. The lowest 2 are held at the bulk's places. It keeps the lattice constants of r²SCAN+rVV10, and was relaxed again in each layer's own cell.", "known_error": "This slab is thin: in single points with six more planes, three layers bound 0.05 to 0.14 eV (3 to 4%) more weakly, and their changes of work function were up to 0.1 eV (8%) more negative."}, "molecule": {"formula": "C₈H₁₉N", "smiles": "NCCCCCCCC", "R": "octyl"}, "equation": "R–NH₂ → RNH₂*", "notation": "* marks what is on the face, and a negative energy is downhill from the clean face and the gas. A tilt is from the face's normal, and the thickness runs from the clean face's highest atom to each molecule's highest, both other than H, and is averaged over the cell's molecules. The change of work function is that of the vacuum level over the face, against that under the slab.", "layers": [{"molecules_per_nm²": 4.84, "area_per_molecule_Å²": 20.7, "molecules_in_the_cell": 1, "k_points": "10×10", "energy_of_the_equation_per_molecule_eV": {"rev-vdW-DF2": -1.21, "r²SCAN+rVV10": -1.19, "optB88-vdW": -1.47, "BEEF-vdW": -0.84}, "energy_per_area_in_rev-vdW-DF2_eV_per_nm²": -5.8, "change_of_work_function_eV": {"rev-vdW-DF2": -2.65, "r²SCAN+rVV10": -2.89, "optB88-vdW": -2.65}, "work_function_of_the_clean_slab_eV": {"rev-vdW-DF2": 4.3, "r²SCAN+rVV10": 4.21, "optB88-vdW": 4.26, "BEEF-vdW": 4.32}, "tilt_of_each_tail_degrees": [31], "thickness_Å": 11.1, "gauche_bonds_within_the_cell's_tails": 0, "each_molecule's_bonds_to_the_face_Å": ["N–Al 2.15"], "packings_relaxed_with_the_potential": 58, "DFT's_other_packings_above_it_eV_per_molecule": [0.01, 0.1]}, {"molecules_per_nm²": 4.15, "area_per_molecule_Å²": 24.1, "molecules_in_the_cell": 2, "k_points": "4×9", "energy_of_the_equation_per_molecule_eV": {"rev-vdW-DF2": -1.26, "r²SCAN+rVV10": -1.26, "optB88-vdW": -1.52, "BEEF-vdW": -0.93}, "energy_per_area_in_rev-vdW-DF2_eV_per_nm²": -5.2, "change_of_work_function_eV": {"rev-vdW-DF2": -2.48, "r²SCAN+rVV10": -2.64, "optB88-vdW": -2.48}, "work_function_of_the_clean_slab_eV": {"rev-vdW-DF2": 4.23, "r²SCAN+rVV10": 4.15, "optB88-vdW": 4.21, "BEEF-vdW": 4.27}, "tilt_of_each_tail_degrees": [42, 43], "thickness_Å": 10.0, "gauche_bonds_within_the_cell's_tails": 0, "each_molecule's_bonds_to_the_face_Å": ["N–Al 2.15", "N–Al 2.14"], "packings_relaxed_with_the_potential": 80, "DFT's_other_packings_above_it_eV_per_molecule": [0.06, 0.19]}, {"molecules_per_nm²": 3.63, "area_per_molecule_Å²": 27.6, "molecules_in_the_cell": 1, "k_points": "8×8", "energy_of_the_equation_per_molecule_eV": {"rev-vdW-DF2": -1.32, "r²SCAN+rVV10": -1.3, "optB88-vdW": -1.58, "BEEF-vdW": -0.99}, "energy_per_area_in_rev-vdW-DF2_eV_per_nm²": -4.8, "change_of_work_function_eV": {"rev-vdW-DF2": -2.4, "r²SCAN+rVV10": -2.53}, "work_function_of_the_clean_slab_eV": {"rev-vdW-DF2": 4.25, "r²SCAN+rVV10": 4.17, "optB88-vdW": 4.22, "BEEF-vdW": 4.29}, "tilt_of_each_tail_degrees": [50], "thickness_Å": 8.8, "gauche_bonds_within_the_cell's_tails": 0, "each_molecule's_bonds_to_the_face_Å": ["N–Al 2.14"], "packings_relaxed_with_the_potential": 73, "DFT's_other_packings_above_it_eV_per_molecule": [0.03, 0.03]}], "between_the_densities": {"molecules_per_nm²_with_the_lowest_energy_per_molecule": {"rev-vdW-DF2": 3.63, "r²SCAN+rVV10": 3.63, "optB88-vdW": 3.63, "BEEF-vdW": 3.63}, "one_density_is_within_0.05_eV_of_the_lowest_in_every_method": true, "energy_of_each_added_molecule_eV": {"from 3.63 to 4.15 per nm²": {"rev-vdW-DF2": -0.8, "r²SCAN+rVV10": -0.9, "optB88-vdW": -1.1, "BEEF-vdW": -0.5}, "from 4.15 to 4.84 per nm²": {"rev-vdW-DF2": -0.9, "r²SCAN+rVV10": -0.8, "optB88-vdW": -1.2, "BEEF-vdW": -0.3}}, "note": "An added molecule's energy is a small difference between two layers, which magnifies their errors several times."}, "structure_of_one_layer": {"molecules_per_nm²": 4.84, "cell_Å": [[-4.23, -2.442, 0.0], [0.0, -4.885, 0.0], [0.0, 0.0, 36.0]], "atoms_Å": ["Al -2.82 -3.26 1.00 held", "Al -1.41 -4.07 3.30 held", "Al -0.02 -0.01 5.76", "Al -2.83 -3.26 8.11", "Al -1.41 -0.81 1.00 held", "Al 0.00 -1.63 3.30 held", "Al -2.79 -4.89 5.79", "Al -1.39 -0.82 8.35", "Al 0.00 -3.26 1.00 held", "Al -2.82 -1.63 3.30 held", "Al -1.41 -2.41 5.78", "Al -0.02 -3.25 8.07", "N -1.63 -5.71 10.49", "C -0.69 -5.00 11.37", "C -1.19 -4.74 12.79", "C -0.22 -3.87 13.58", "C -0.70 -3.50 14.98", "C 0.27 -2.58 15.71", "C -0.18 -2.16 17.11", "C 0.81 -1.24 17.81", "C 0.37 -0.83 19.22", "H -1.74 -6.70 10.74", "H -2.57 -5.27 10.54", "H -0.45 -4.04 10.88", "H 0.26 -5.58 11.38", "H -2.17 -4.23 12.73", "H -1.38 -5.70 13.32", "H -0.02 -2.95 13.00", "H 0.76 -4.39 13.66", "H -1.69 -3.00 14.90", "H -0.87 -4.41 15.58", "H 1.26 -3.07 15.78", "H 0.44 -1.67 15.10", "H -0.34 -3.07 17.73", "H -1.17 -1.66 17.05", "H 0.96 -0.33 17.19", "H 1.79 -1.74 17.86", "H 0.25 -1.71 19.87", "H -0.60 -0.31 19.20", "H 1.10 -0.16 19.69"]}, "run_times": ["rev-vdW-DF2 relaxation of a molecule in VASP, with the learned potential PET-MAD-S choosing the steps, 2 runs (28 atoms): 209 to 240 s each on 32 vCPUs (AMD EPYC, Intel Xeon).", "single points of a molecule in VASP, in rev-vdW-DF2, optB88-vdW, BEEF-vdW (28 atoms): 288 s on 32 vCPUs (AMD EPYC).", "single points of a molecule in VASP, in r²SCAN+rVV10 (28 atoms): 267 s on 32 vCPUs (AMD EPYC).", "search over packings with the learned potential PET-MAD-S and D3, 2 runs (40 to 44 atoms): 215 to 228 s each on 16 vCPUs (AMD EPYC, Intel Xeon).", "rev-vdW-DF2 relaxation in VASP, with the learned potential PET-MAD-S choosing the steps, 14 runs (12 to 44 atoms): 357 to 1,391 s each on 16 vCPUs (AMD EPYC).", "single points in VASP, in rev-vdW-DF2, optB88-vdW, BEEF-vdW, 8 runs (12 to 44 atoms): 394 to 1,214 s each on 16 vCPUs (AMD EPYC).", "single points in VASP, in r²SCAN+rVV10, 6 runs (12 to 84 atoms): 702 to 2,032 s each on 32 vCPUs (AMD EPYC).", "single points in VASP, in rev-vdW-DF2, with spin, 2 runs (40 to 44 atoms): 440 to 610 s each on 16 vCPUs (AMD EPYC, Intel Xeon).", "search over packings with the learned potential PET-MAD-S and D3 (84 atoms): 217 s on 32 vCPUs (Intel Xeon).", "rev-vdW-DF2 relaxation in VASP, with the learned potential PET-MAD-S choosing the steps, 3 runs (84 atoms): 1,056 to 1,822 s each on 32 vCPUs (AMD EPYC, Intel Xeon).", "single points in VASP, in rev-vdW-DF2, optB88-vdW, BEEF-vdW, 2 runs (84 atoms): 1,365 to 2,188 s each on 32 vCPUs (AMD EPYC).", "single points in VASP, in rev-vdW-DF2, with spin (84 atoms): 786 s on 32 vCPUs (AMD EPYC)."]}